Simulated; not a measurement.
{"material": "P6₃/mmc MoS₂(0001) on P6₃/mmc Na₃As(0001)", "family": "junctions of semiconductors and insulators", "design": {"substrate": "Na3As", "film": "MoS2", "fit": 1}, "method": "One abrupt interface between two stoichiometric slabs in vacuum, at 0 K, with the film strained to the substrate. Indices are on the axes of each space group's standard setting. Each crystal was relaxed beforehand in r²SCAN+rVV10 in VASP. The learned potential PET-MAD ranked its faces and endings, and with D3 chose the arrangement, and but for magnetic metals and some other magnets set the film's thinning and inner displacements and each slab's far face, which DFT holds as they are. r²SCAN+rVV10 in our DFT code (PAW, 480 eV, dipole correction) relaxed up to 6 Å on each side of the interface, and the same atoms of each slab alone, for up to three pairs of endings. The values are those of the pair with the highest work of separation less the cost of its two cuts, which is the potential's less what the bare slabs gain in DFT. Band edges are those of the unstrained bulk crystals in HSE06, plus any spin–orbit shift from r²SCAN in VASP, lined up by the atoms' potentials in each slab's middle, and followed to the interface along any field there.", "check_against_measurements": {"summary": "The valence offsets were compared with published measurements on 103 pairs, whatever face was measured, and the conduction offsets on 40, many of them derived from measured gaps. They were 0.91 and 0.93 eV off (root mean square). Half of the valence offsets were within 0.38 eV, but 19 missed by over 1 eV, and the worst by 3.9 eV. Sorted afterwards, those with a face that is said to be made neutral by a partly filled plane, or with a warning of a field, did no better than predicting no change, and those with a gap of over 6 eV were about 1.2 eV off. The work and the dipole are unchecked. About a fifth of the library was added after this comparison: most of its magnets, ordered alloys and semimetals, every crystal of over 24 atoms, and those with Pr, Nd or a noble gas.", "properties": {"valence offset": {"bar": "missed, with a mean error in a change of 0.92 eV, against a bar of 0.35 and 1.76 for predicting no change", "least_change_taken_as_resolved": "0.95 eV"}, "conduction offset": {"bar": "missed, with a mean error in a change of 0.70 eV, against a bar of 0.35 and 1.42 for predicting no change", "least_change_taken_as_resolved": "0.95 eV"}}}, "warnings": ["Nothing tests how far the two crystals would react in time, or whether this interface could be grown. Other faces, endings or oxygen contents can give very different values."], "caution": "Some of these results are doubtful; see the notes after them.", "substrate": {"formula": "Na3As", "space_group": "P6_3/mmc", "lattice_lengths_A": [5.011, 5.011, 8.929], "face": "(0001)", "cells_in_the_ending": 1, "outer_planes_before_relaxing": "Na, NaAs at 1.5 Å", "on_the_relaxed_bare_face": "each element's outermost atom lies at a depth of 0.0 Å for Na and 1.5 Å for As", "hse06_gap_eV": 0.72, "r2scan_rvv10_gap_without_spin_orbit_coupling_eV": 0.69, "spin_orbit_coupling_included": true, "bare_ionisation_energy_eV": 2.86, "bare_electron_affinity_eV": 2.14}, "film": {"formula": "MoS2", "space_group": "P6_3/mmc", "lattice_lengths_A": [3.175, 3.175, 12.402], "face": "(0001)", "cells_in_the_ending": 1, "outer_planes_before_relaxing": "S, Mo at 1.6 Å", "on_the_relaxed_bare_face": "each element's outermost atom lies at a depth of 0.0 Å for S and 1.5 Å for Mo", "note": "The lattice lengths are the unstrained crystal's, and the bare levels the strained film's.", "hse06_gap_eV": 1.45, "r2scan_rvv10_gap_without_spin_orbit_coupling_eV": 1.01, "spin_orbit_coupling_included": true, "bare_ionisation_energy_eV": 5.89, "bare_electron_affinity_eV": 4.45}, "fit": "7 cells of MoS₂(0001) on 3 of Na₃As(0001), with [5-4-10] along [1-100], in 65.2 Å² and 144 atoms; the film is strained by +3.3% and +3.3% in the plane and −1.3% along its normal", "values": {"valence_offset_eV": -0.77, "conduction_offset_eV": -0.04, "work_of_separation_J_per_m2": 0.53, "shortest_distance_across_A": 2.88, "interface_dipole_eV": 2.27, "alignment": "between types I and II, as the two conduction edges are nearly level"}, "standard_errors": {}, "definitions": {"valence_offset_eV": "The film's valence edge less the substrate's.", "conduction_offset_eV": "The film's conduction edge less the substrate's.", "work_of_separation_J_per_m2": "The energy to part the interface into two relaxed slabs, with the film still strained.", "shortest_distance_across_A": "The shortest distance between an atom of the substrate and one of the film.", "interface_dipole_eV": "How far joining raises the film's levels against the substrate's, from where a common vacuum level puts them."}, "search": ["the learned potential PET-MAD, with D3's dispersion, relaxed 32 placings, and has a work of separation of 0.69 J/m² for this one", "Na₃As ends, before relaxing and in one cell of its face, in Na, NaAs at 1.5 Å", "MoS₂ ends, before relaxing and in one cell of its face, in S, Mo at 1.6 Å"], "other_endings": [], "bonding": "shortest distance across 2.88 Å (S–Na, the film's atom first); contacts within 1.17 times their covalent radii and 0.7 Å of both atoms' shortest: S–Na 9.2 per nm² at 2.88–2.90 Å", "structure": {"cell_A": [[0.0, 8.679, 0.0], [-7.516, -4.339, 0.0], [0.0, 0.0, 57.6]], "symbols": "Na Na As Na Na Na As Na Na Na As Na Na Na As Na Na Na As Na Na Na As Na Na Na As Na Na Na As Na Na Na As Na Na Na As Na Na Na As Na Na Na As Na Na Na As Na Na Na As Na Na Na As Na S Mo S S Mo S S Mo S S Mo S S Mo S S Mo S S Mo S S Mo S S Mo S S Mo S S Mo S S Mo S S Mo S S Mo S S Mo S S Mo S S Mo S S Mo S S Mo S S Mo S S Mo S S Mo S S Mo S S Mo S S Mo S S Mo S S Mo S S Mo S", "substrate_atoms": 60, "positions_from_the_learned_potential_A": [[-5.01, 2.89, 6.51], [-5.01, -0.0, 8.02], [-2.5, 1.44, 7.93], [-5.02, 2.89, 9.5], [-2.52, 1.44, 10.92], [-5.01, 0.0, 12.44], [-5.01, 2.89, 12.44], [-2.51, 1.45, 13.95], [-5.01, 2.89, 15.39], [-5.01, 0.0, 16.9], [-2.51, 1.45, 16.9], [-5.01, 2.89, 18.41], [-2.51, 1.45, 19.86], [-5.01, 0.0, 21.37], [-5.01, 2.89, 21.37], [-2.48, 1.4, 22.87], [-4.79, 2.79, 24.49], [-5.01, -0.01, 26.44], [-2.43, 1.39, 25.75], [-5.65, 3.26, 27.44], [-7.51, -1.45, 6.51], [-7.51, 4.34, 8.02], [-5.01, 5.78, 7.93], [-0.01, 2.89, 9.5], [-5.02, -2.89, 10.92], [0.0, 0.0, 12.44], [-0.0, 2.89, 12.44], [-5.01, -2.89, 13.95], [-0.0, 2.89, 15.39], [0.0, 0.0, 16.9], [-5.01, -2.89, 16.9], [-0.0, 2.89, 18.41], [-5.01, -2.89, 19.86], [0.0, 0.0, 21.37], [-0.0, 2.89, 21.37], [-5.06, -2.9, 22.87], [-0.04, 3.13, 24.48], [-0.0, 8.66, 25.02], [-5.09, 5.72, 25.75], [-0.02, 2.14, 27.44], [-2.5, -1.45, 6.51], [-2.5, 4.34, 8.02], [-7.52, 1.44, 7.93], [-2.51, 7.23, 9.5], [-0.01, 5.78, 10.92], [-2.51, 4.34, 12.44], [-2.51, 7.23, 12.44], [-0.0, 5.79, 13.95], [-2.51, 7.23, 15.39], [-2.51, 4.34, 16.9], [-0.0, 5.79, 16.9], [-2.51, 7.23, 18.41], [-0.0, 5.79, 19.86], [-2.51, 4.34, 21.37], [-2.51, 7.23, 21.37], [-7.48, 1.48, 22.87], [-2.7, 7.06, 24.48], [-2.51, 4.33, 26.54], [-0.01, 5.86, 25.75], [-1.86, 7.58, 27.44], [-5.73, 3.72, 51.09], [-7.16, 2.48, 49.57], [-5.73, 3.72, 48.04], [-7.16, 2.47, 45.01], [-5.73, 3.71, 43.48], [-7.16, 2.47, 41.95], [-5.73, 3.71, 38.88], [-7.16, 2.47, 37.35], [-5.73, 3.71, 35.83], [-7.15, 2.47, 32.83], [-5.72, 3.71, 31.31], [-7.16, 2.48, 29.78], [-2.51, 4.34, 51.09], [-3.94, 3.1, 49.57], [-2.51, 4.34, 48.04], [-3.94, 3.09, 45.01], [-2.51, 4.33, 43.48], [-3.94, 3.09, 41.95], [-2.51, 4.33, 38.88], [-3.94, 3.09, 37.35], [-2.51, 4.33, 35.83], [-3.93, 3.09, 32.82], [-2.51, 4.33, 31.29], [-3.93, 3.09, 29.77], [-3.58, 1.24, 51.09], [-5.02, -0.0, 49.57], [-3.58, 1.24, 48.04], [-5.01, -0.01, 45.01], [-3.58, 1.23, 43.48], [-5.01, -0.01, 41.95], [-3.58, 1.23, 38.88], [-5.01, -0.01, 37.35], [-3.58, 1.23, 35.83], [-5.01, -0.01, 32.81], [-3.59, 1.23, 31.28], [-5.01, -0.01, 29.74], [-6.81, 0.62, 51.09], [-0.72, 3.72, 49.57], [-6.81, 0.62, 48.04], [-0.72, 3.71, 45.01], [-6.8, 0.61, 43.48], [-0.72, 3.71, 41.95], [-6.8, 0.61, 38.88], [-0.72, 3.71, 37.35], [-6.8, 0.61, 35.83], [-0.72, 3.72, 32.83], [-6.79, 0.61, 31.28], [-0.72, 3.72, 29.77], [-0.36, 1.86, 51.09], [-1.79, 0.62, 49.57], [-0.36, 1.86, 48.04], [-1.79, 0.61, 45.01], [-0.36, 1.85, 43.48], [-1.79, 0.61, 41.95], [-0.36, 1.85, 38.88], [-1.79, 0.61, 37.35], [-0.36, 1.85, 35.83], [-1.8, 0.61, 32.83], [-0.36, 1.86, 31.31], [-1.78, 0.61, 29.78], [-1.44, 7.44, 51.09], [-2.87, 6.19, 49.57], [-1.44, 7.44, 48.04], [-2.86, 6.19, 45.01], [-1.43, 7.43, 43.48], [-2.86, 6.19, 41.95], [-1.43, 7.43, 38.88], [-2.86, 6.19, 37.35], [-1.43, 7.43, 35.83], [-2.87, 6.19, 32.82], [-1.44, 7.43, 31.31], [-2.87, 6.19, 29.77], [-4.66, -1.86, 51.09], [-6.09, -3.1, 49.57], [-4.66, -1.86, 48.04], [-6.08, -3.11, 45.01], [-4.65, -1.87, 43.48], [-6.09, -3.11, 41.95], [-4.65, -1.87, 38.88], [-6.09, -3.11, 37.35], [-4.65, -1.87, 35.83], [-6.08, -3.1, 32.83], [-4.65, -1.86, 31.28], [-6.09, -3.11, 29.78]], "relaxed_positions_A": [[-5.01, 2.89, 6.51], [-5.01, -0.0, 8.02], [-2.5, 1.44, 7.93], [-5.02, 2.89, 9.5], [-2.52, 1.44, 10.92], [-5.01, 0.0, 12.44], [-5.01, 2.89, 12.44], [-2.51, 1.45, 13.95], [-5.01, 2.89, 15.39], [-5.01, 0.0, 16.9], [-2.51, 1.45, 16.9], [-5.01, 2.89, 18.41], [-2.51, 1.45, 19.86], [-5.01, 0.0, 21.37], [-5.01, 2.89, 21.37], [-2.47, 1.41, 22.86], [-4.79, 2.79, 24.44], [-5.0, -0.01, 26.5], [-2.43, 1.4, 25.79], [-5.64, 3.28, 27.46], [-7.51, -1.45, 6.51], [-7.51, 4.34, 8.02], [-5.01, 5.78, 7.93], [-0.01, 2.89, 9.5], [-5.02, -2.89, 10.92], [0.0, 0.0, 12.44], [0.0, 2.89, 12.44], [-5.01, -2.89, 13.95], [0.0, 2.89, 15.39], [0.0, 0.0, 16.9], [-5.01, -2.89, 16.9], [0.0, 2.89, 18.41], [-5.01, -2.89, 19.86], [0.0, 0.0, 21.37], [0.0, 2.89, 21.37], [-5.07, -2.91, 22.86], [-0.04, 3.14, 24.44], [0.01, 8.67, 25.01], [-5.08, 5.73, 25.79], [-0.02, 2.16, 27.47], [-2.5, -1.45, 6.51], [-2.5, 4.34, 8.02], [-7.52, 1.44, 7.93], [-2.51, 7.23, 9.5], [-0.01, 5.78, 10.92], [-2.51, 4.34, 12.44], [-2.51, 7.23, 12.44], [0.0, 5.79, 13.95], [-2.51, 7.23, 15.39], [-2.51, 4.34, 16.9], [0.0, 5.79, 16.9], [-2.51, 7.23, 18.41], [0.0, 5.79, 19.86], [-2.51, 4.34, 21.37], [-2.51, 7.23, 21.37], [-7.5, 1.5, 22.86], [-2.72, 7.09, 24.44], [-2.49, 4.33, 26.55], [0.0, 5.86, 25.79], [-1.87, 7.57, 27.46], [-5.73, 3.71, 51.17], [-7.16, 2.47, 49.65], [-5.73, 3.71, 48.12], [-7.16, 2.47, 45.09], [-5.73, 3.71, 43.56], [-7.16, 2.47, 42.03], [-5.72, 3.71, 38.96], [-7.16, 2.47, 37.43], [-5.73, 3.71, 35.91], [-7.16, 2.47, 32.82], [-5.73, 3.71, 31.31], [-7.17, 2.47, 29.79], [-2.51, 4.33, 51.17], [-3.94, 3.09, 49.65], [-2.51, 4.33, 48.12], [-3.94, 3.09, 45.09], [-2.5, 4.33, 43.56], [-3.94, 3.09, 42.03], [-2.5, 4.33, 38.96], [-3.94, 3.09, 37.43], [-2.5, 4.33, 35.91], [-3.93, 3.09, 32.82], [-2.51, 4.33, 31.3], [-3.93, 3.09, 29.78], [-3.58, 1.23, 51.17], [-5.01, -0.01, 49.65], [-3.58, 1.23, 48.12], [-5.01, -0.01, 45.09], [-3.58, 1.23, 43.56], [-5.01, -0.01, 42.03], [-3.58, 1.23, 38.96], [-5.01, -0.01, 37.43], [-3.58, 1.23, 35.91], [-5.01, -0.01, 32.81], [-3.58, 1.23, 31.29], [-5.01, -0.01, 29.76], [-6.8, 0.61, 51.17], [-0.72, 3.71, 49.65], [-6.8, 0.61, 48.12], [-0.71, 3.71, 45.09], [-6.8, 0.61, 43.56], [-0.71, 3.71, 42.03], [-6.8, 0.61, 38.96], [-0.72, 3.71, 37.43], [-6.8, 0.61, 35.91], [-0.72, 3.72, 32.82], [-6.8, 0.61, 31.29], [-0.72, 3.72, 29.79], [-0.36, 1.85, 51.17], [-1.79, 0.61, 49.65], [-0.36, 1.85, 48.12], [-1.79, 0.61, 45.09], [-0.36, 1.85, 43.56], [-1.79, 0.61, 42.03], [-0.36, 1.85, 38.96], [-1.79, 0.61, 37.43], [-0.36, 1.85, 35.91], [-1.8, 0.61, 32.82], [-0.36, 1.85, 31.31], [-1.79, 0.62, 29.79], [-1.43, 7.43, 51.17], [-2.87, 6.19, 49.65], [-1.44, 7.43, 48.12], [-2.86, 6.19, 45.09], [-1.43, 7.43, 43.56], [-2.86, 6.19, 42.03], [-1.43, 7.43, 38.96], [-2.86, 6.19, 37.43], [-1.43, 7.43, 35.91], [-2.87, 6.19, 32.82], [-1.43, 7.43, 31.31], [-2.87, 6.19, 29.78], [-4.66, -1.87, 51.17], [-6.09, -3.11, 49.65], [-4.66, -1.87, 48.12], [-6.08, -3.11, 45.09], [-4.65, -1.87, 43.56], [-6.08, -3.11, 42.03], [-4.65, -1.87, 38.96], [-6.08, -3.11, 37.43], [-4.65, -1.87, 35.91], [-6.08, -3.1, 32.82], [-4.66, -1.86, 31.29], [-6.09, -3.11, 29.79]], "largest_force_eV_per_A": 0.01}, "notes_on_the_results": {"warnings": ["The joined cell has next to no gap in r²SCAN, so the offsets depend on how the states there are filled."]}, "run_times": ["structure search with the learned potential PET-MAD and D3 (144 atoms): 176 s on 16 vCPUs (Intel Xeon).", "r²SCAN+rVV10 potentials and edges of a bulk crystal in our DFT code, 2 runs (6 to 8 atoms): 5 s each on 16 vCPUs (AMD EPYC, Intel Xeon).", "HSE06 band edges of a bulk crystal in our DFT code, 2 runs (6 to 8 atoms): 6 to 8 s each on 16 vCPUs (AMD EPYC, Intel Xeon).", "r²SCAN+rVV10 relaxation of a slab in our DFT code, 3 runs (60 to 144 atoms): 46 to 668 s each on 16 vCPUs (Intel Xeon).", "r²SCAN+rVV10 single point of a slab in our DFT code, 3 runs (60 to 144 atoms): 102 to 769 s each on 16 vCPUs (Intel Xeon)."]}